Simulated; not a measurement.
{"formula": "MgZn2Rh3O8", "space_group": "R-3m", "property": "magnetic ground state among collinear orders", "method": {"name": "r²SCAN", "program": "dft", "known_error": "On oxides and halides that come out as metals without a U in our tests, it told rightly whether a magnet has a net moment or is an antiferromagnet in 25 of 44, and gave moments to 32 of 38 that have no magnetic order. Its competing phases and elements may have used any of our builds. Put on one zero, their energies agreed within 0.13 meV per atom in nine of ten, but about one magnetic run in fifty ended in another state."}, "notes": ["The moments are spins alone, and a site's is that within a sphere whose radius is about 0.4 of its atom's shortest bond.", "A label such as O2 counts that element's sites, in the structure's order.", "Without a U, r²SCAN can turn an insulating oxide or halide with moments into a metal.", "r²SCAN can give a metal moments that are too large, or that the real one lacks, and can choose the wrong order."], "caution": "Some of these results are doubtful; see the notes after them.", "structure": {"cell": {"a": 6.06, "c": 14.317}, "sites": [["Mg", "3a", 0, 0, 0], ["Zn", "6c", 0, 0, 0.3827], ["Rh", "9d", 0.5, 0, 0.5], ["O", "6c", 0, 0, 0.2412], ["O", "18h", 0.1544, 0.8456, 0.0889]], "relaxed_in": "r²SCAN", "starting_structure": "a guess, made by putting other elements into another crystal's structure, and relaxing or resizing it with learned potentials"}, "values": {"magnetic_order": "antiferromagnetic", "kind_of_order_is_decided_in_this_method": false, "net_moment_μB_per_formula_unit": 0.0, "site_moments_μB": {"Rh": [0.17, -0.17], "O2": [0.04, -0.04]}, "list_of_orders": [{"order": "the ground state's order (spins opposed in all of the Rh–Rh pairs at 5.08 Å)", "energy_meV_per_magnetic_atom": -3.8}, {"order": "parallel spins", "energy_meV_per_magnetic_atom": 0}, {"order": "no moments", "energy_meV_per_magnetic_atom": 6.8}]}, "ground_state": {"method": "r²SCAN", "program": "dft", "energy_above_hull_meV_per_atom": 0}, "notes_on_the_results": {"notes": ["By their coarse meshes of k-points, the list's energies can be several meV off.", "The magnetic order is undecided, since the lowest states are too close to rank with confidence. One of them has a net moment of 1.0 μB per formula unit, and the values are for another. Spins are parallel out to 3.03 Å, and opposed in all of the Rh–Rh pairs at 5.08 Å and in none at 5.25 Å. The spins form alternating (001) layers, 4.8 Å apart.", "This is the lowest state found from seven collinear starts. The list's distances and energies, per Rh, are from rougher runs with fewer k-points, on the structure relaxed from parallel spins. With the full k-points, and relaxed only where that promised a gain, this state lies 3.5 meV per Rh below parallel spins. Relaxing this order promised next to no gain, so its structure is the one to which the parallel start relaxed.", "The ground state's Fermi level lies about 0.2 eV below a gap of about 1.3 eV, with 2 holes between them for every 28 atoms."]}}